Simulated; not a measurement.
{"material": "P-3m1 HfTe₂(0001) on Fm-3m NaH(100)", "family": "metals on semiconductors and insulators", "design": {"substrate": "NaH", "film": "HfTe2", "fit": 1}, "method": "One abrupt interface between two stoichiometric slabs in vacuum, at 0 K, with the film strained to the substrate. Indices are on the axes of each space group's standard setting. Each crystal was relaxed beforehand in r²SCAN+rVV10 in VASP. The learned potential PET-MAD ranked its faces and endings, and with D3 chose the arrangement, and but for magnetic metals and some other magnets set the film's thinning and inner displacements and each slab's far face, which DFT holds as they are. r²SCAN+rVV10 in our DFT code (PAW, 480 eV, dipole correction) relaxed up to 6 Å on each side of the interface, and the same atoms of each slab alone, for up to three pairs of endings. The values are those of the pair with the highest work of separation less the cost of its two cuts, which is the potential's less what the bare slabs gain in DFT. Band edges are those of the unstrained bulk crystals in HSE06, plus any spin–orbit shift from r²SCAN in VASP, lined up by the atoms' potentials in each slab's middle, and followed to the interface along any field there.", "check_against_measurements": {"summary": "The barriers were compared with published measurements on 249 pairs, whatever face was measured and with a pair's two barriers related by its measured gap, and were 0.45 eV off for electrons and 0.53 for holes (root mean square), with the largest misses on wide gaps. Their differences between two substrates under one metal beat predicting none, though for electrons only narrowly without the gaps of over 5 eV, but those between two metals on one substrate didn't: they were 0.44 eV off against 0.38, though 70% of those measured at 0.2 eV or more had the right sign. The works were compared with those of 62 pairs, mostly from liquid drops on ceramics or glass and then raised by 28% (the median by which the solid metals' calculated surface energies exceed their liquids' measured surface tensions), and were 0.76 J/m² too high on average, most of all on nitrides, SiC and diamond, and their differences were worse than predicting none (1.04 against 0.54 J/m²). The dipole is unchecked. Where two metals' barriers were calculated to differ by 0.65 eV or more, the measured difference was typically a third of that, so a ranking of metals is the calculation's, and may not hold in real contacts. The 25 electron barriers that were calculated at 0.6 eV or less, with 1.5 eV or more for holes, were 0.5 eV too low on average. About a fifth of the library was added after this comparison: most of its magnets, ordered alloys and semimetals, every crystal of over 24 atoms, and those with Pr, Nd or a noble gas. Eleven electron barriers with those metals, seven of them Cr's, were then 0.77 eV off, or 0.43 without Cr on BN, which was 2.2 eV too low. Three more were stopped unfinished.", "properties": {"electron barrier": {"bar": "missed, with an error in a change of substrate of 0.63 eV, against a bar of 0.40 and 1.31 for predicting no change", "least_change_taken_as_resolved": "0.65 eV"}, "hole barrier": {"bar": "missed, with an error in a change of substrate of 0.80 eV, against a bar of 0.40 and 1.71 for predicting no change", "least_change_taken_as_resolved": "0.8 eV"}}, "failed": {"a barrier's change between two metals on one substrate": "an error of 0.44 eV, against a bar of 0.40 and 0.38 for predicting no change", "work of separation": "an error in a change of 1.04 J/m², against a bar of 0.45 and 0.54 for predicting no change"}}, "known_limit": "Against measurements of liquid metals on crystals with a gap, this method's works of separation did worse than predicting no change. They are those of ideal, clean faces, and can be many times the measured ones, above all on diamond, SiC and nitrides. Our DFT code often warns that a k-mesh, which is shifted off Γ, lacks the crystal's symmetry. For 107 bulk crystals with that warning, the HSE06 gaps were within 0.1 eV of VASP's. Its effect on the slabs is untested.", "warnings": ["Nothing tests how far the two crystals would react in time, or whether this interface could be grown. Other faces, endings or oxygen contents can give very different values."], "caution": "Some of these results are doubtful; see the notes after them.", "substrate": {"formula": "NaH", "space_group": "Fm-3m", "lattice_lengths_A": [4.759, 4.759, 4.759], "face": "(100)", "cells_in_the_ending": 1, "outer_planes_before_relaxing": "NaH, NaH at 2.4 Å", "on_the_relaxed_bare_face": "each element's outermost atom lies at a depth of 0.0 Å for H and 0.0 Å for Na", "hse06_gap_eV": 4.9, "r2scan_rvv10_gap_without_spin_orbit_coupling_eV": 4.4, "spin_orbit_coupling_included": false, "bare_ionisation_energy_eV": 5.0, "bare_electron_affinity_eV": 0.1}, "film": {"formula": "HfTe2", "space_group": "P-3m1", "lattice_lengths_A": [3.964, 3.964, 6.768], "face": "(0001)", "cells_in_the_ending": 1, "outer_planes_before_relaxing": "Te, Hf at 1.7 Å", "on_the_relaxed_bare_face": "each element's outermost atom lies at a depth of 0.0 Å for Te and 1.8 Å for Hf", "note": "The lattice lengths are the unstrained crystal's, and the bare levels the strained film's.", "bare_work_function_eV": 4.85}, "fit": "5 cells of HfTe₂(0001) on 6 of NaH(100), with [1-100] along [011], in 67.9 Å² and 126 atoms; the film is strained by +1.9% and −2.0% in the plane and +0.1% along its normal", "values": {"electron_barrier_eV": 4.32, "hole_barrier_eV": 0.58, "work_of_separation_J_per_m2": 0.24, "shortest_distance_across_A": 3.28, "interface_dipole_eV": 0.43}, "standard_errors": {}, "definitions": {"electron_barrier_eV": "The substrate's conduction edge less the Fermi level.", "hole_barrier_eV": "The Fermi level less the substrate's valence edge.", "work_of_separation_J_per_m2": "The energy to part the interface into two relaxed slabs, with the film still strained.", "shortest_distance_across_A": "The shortest distance between an atom of the substrate and one of the film.", "interface_dipole_eV": "How far joining raises the film's levels against the substrate's, from where a common vacuum level puts them."}, "search": ["the learned potential PET-MAD, with D3's dispersion, relaxed 32 placings, and has a work of separation of 0.53 J/m² for this one", "NaH ends, before relaxing and in one cell of its face, in NaH, NaH at 2.4 Å", "HfTe₂ ends, before relaxing and in one cell of its face, in Te, Hf at 1.7 Å"], "other_endings": [], "bonding": "shortest distance across 3.28 Å (Te–Na, the film's atom first); contacts within 1.17 times their covalent radii and 0.7 Å of both atoms' shortest: Te–Na 7.4 per nm² at 3.28–3.51 Å", "structure": {"cell_A": [[-6.73, 0.0, 0.0], [-3.365, -10.095, 0.0], [0.0, 0.0, 43.2]], "symbols": "Na H Na H Na H Na H Na H Na H Na H Na H Na H Na H Na H Na H Na H Na H Na H Na H Na H Na H Na H Na H Na H Na H Na H Na H Na H Na H Na H Na H Na H Na H Na H Na H Na H Na H Na H Na H Na H Na H Na H Na H Na H Na H Na H Na H Na H Na H Na H Na H Te Hf Te Te Hf Te Te Hf Te Te Hf Te Te Hf Te Te Hf Te Te Hf Te Te Hf Te Te Hf Te Te Hf Te", "substrate_atoms": 96, "positions_from_the_learned_potential_A": [[-5.05, -5.05, 6.56], [-6.73, -6.73, 6.54], [-3.36, -3.36, 8.93], [-5.04, -5.04, 8.93], [-5.05, -5.05, 11.3], [-6.73, -3.37, 11.3], [-6.73, -6.73, 13.68], [-5.05, -5.05, 13.68], [-5.05, -5.05, 16.06], [-3.37, -6.73, 16.06], [-6.73, -6.73, 18.44], [-5.05, -5.05, 18.44], [-5.03, -5.06, 20.85], [-6.73, -6.72, 20.76], [-6.73, -6.71, 23.24], [-5.04, -5.05, 23.13], [-5.05, -1.68, 6.56], [-6.73, -3.36, 6.54], [-6.72, -10.09, 8.93], [-5.04, -1.68, 8.93], [-5.05, -1.68, 11.3], [-6.73, -0.0, 11.3], [-6.73, -3.37, 13.68], [-5.05, -1.68, 13.68], [-5.05, -1.68, 16.06], [-3.37, -3.37, 16.06], [-6.73, -3.37, 18.44], [-5.05, -1.68, 18.44], [-5.03, -1.69, 20.85], [-6.73, -3.36, 20.76], [-6.73, -3.36, 23.19], [-5.04, -1.68, 23.13], [-8.41, -5.05, 6.56], [-3.37, -6.73, 6.54], [-6.72, -3.36, 8.93], [-8.41, -5.04, 8.93], [-1.68, -5.05, 11.3], [-3.37, -3.37, 11.3], [-3.37, -6.73, 13.68], [-1.68, -5.05, 13.68], [-1.68, -5.05, 16.06], [-6.73, -6.73, 16.06], [-3.37, -6.73, 18.44], [-1.68, -5.05, 18.44], [-1.7, -5.05, 20.84], [-3.37, -6.73, 20.76], [-3.37, -6.76, 23.3], [-1.68, -5.04, 23.11], [-1.68, -1.68, 6.56], [-3.37, -3.36, 6.54], [-10.09, -10.09, 8.93], [-1.68, -1.68, 8.93], [-1.68, -1.68, 11.3], [-3.37, -0.0, 11.3], [-3.37, -3.37, 13.68], [-1.68, -1.68, 13.68], [-1.68, -1.68, 16.06], [-6.73, -3.37, 16.06], [-3.37, -3.37, 18.44], [-1.68, -1.68, 18.44], [-1.7, -1.7, 20.85], [-3.37, -3.36, 20.76], [-3.37, -3.37, 23.38], [-1.68, -1.68, 23.11], [-5.05, -8.41, 6.56], [-6.73, -10.09, 6.54], [-3.36, -6.72, 8.93], [-5.04, -8.41, 8.93], [-5.05, -8.41, 11.3], [-6.73, -6.73, 11.3], [-6.73, -10.1, 13.68], [-5.05, -8.41, 13.68], [-5.05, -8.41, 16.06], [-0.0, 0.0, 16.06], [-6.73, -10.1, 18.44], [-5.05, -8.41, 18.44], [-5.05, -8.42, 20.85], [-6.73, -10.09, 20.76], [-6.73, -10.08, 23.33], [-5.05, -8.42, 23.12], [-8.41, -8.41, 6.56], [-3.37, -10.09, 6.54], [-6.72, -6.72, 8.93], [-8.41, -8.41, 8.93], [-8.41, -8.41, 11.3], [-3.37, -6.73, 11.3], [0.0, 0.0, 13.68], [-8.41, -8.41, 13.68], [-8.41, -8.41, 16.06], [-3.37, 0.0, 16.06], [0.0, 0.0, 18.44], [-8.41, -8.41, 18.44], [-8.41, -8.42, 20.85], [-6.73, -0.0, 20.76], [-6.73, -0.03, 23.22], [-8.41, -8.4, 23.12], [-8.7, -7.51, 36.66], [-7.6, -5.5, 34.91], [-3.14, -5.49, 33.16], [-8.79, -7.51, 29.86], [-7.7, -5.49, 28.12], [-3.23, -5.48, 26.35], [-5.33, -9.53, 36.66], [-4.24, -7.51, 34.91], [-6.5, -7.5, 33.16], [-5.43, -9.52, 29.86], [-4.33, -7.5, 28.12], [-6.6, -7.51, 26.35], [-1.97, -3.47, 36.66], [-0.87, -1.46, 34.91], [-3.14, -1.45, 33.16], [-2.06, -3.47, 29.85], [-0.96, -1.45, 28.12], [-3.23, -1.45, 26.35], [-5.33, -1.45, 36.66], [-7.6, -9.53, 34.91], [-9.87, -9.52, 33.16], [-5.43, -1.45, 29.86], [-7.69, -9.53, 28.12], [-3.23, -9.51, 26.36], [-5.33, -5.49, 36.66], [-4.24, -3.48, 34.91], [-6.5, -3.47, 33.16], [-5.43, -5.48, 29.86], [-4.33, -3.47, 28.12], [-6.6, -3.47, 26.36]], "relaxed_positions_A": [[-5.05, -5.05, 6.56], [-6.73, -6.73, 6.54], [-3.36, -3.36, 8.93], [-5.04, -5.04, 8.93], [-5.05, -5.05, 11.3], [-6.73, -3.37, 11.3], [-6.73, -6.73, 13.68], [-5.05, -5.05, 13.68], [-5.05, -5.05, 16.06], [-3.37, -6.73, 16.06], [-6.73, -6.73, 18.44], [-5.05, -5.05, 18.44], [-5.04, -5.05, 20.82], [-6.73, -6.73, 20.82], [-6.74, -6.72, 23.19], [-5.05, -5.05, 23.21], [-5.05, -1.68, 6.56], [-6.73, -3.36, 6.54], [-6.72, -10.09, 8.93], [-5.04, -1.68, 8.93], [-5.05, -1.68, 11.3], [-6.73, 0.0, 11.3], [-6.73, -3.37, 13.68], [-5.05, -1.68, 13.68], [-5.05, -1.68, 16.06], [-3.37, -3.37, 16.06], [-6.73, -3.37, 18.44], [-5.05, -1.68, 18.44], [-5.04, -1.68, 20.82], [-6.73, -3.37, 20.81], [-6.74, -3.36, 23.16], [-5.05, -1.68, 23.21], [-8.41, -5.05, 6.56], [-3.37, -6.73, 6.54], [-6.72, -3.36, 8.93], [-8.41, -5.04, 8.93], [-1.68, -5.05, 11.3], [-3.37, -3.37, 11.3], [-3.37, -6.73, 13.68], [-1.68, -5.05, 13.68], [-1.68, -5.05, 16.06], [-6.73, -6.73, 16.06], [-3.37, -6.73, 18.44], [-1.68, -5.05, 18.44], [-1.69, -5.05, 20.82], [-3.37, -6.73, 20.82], [-3.37, -6.74, 23.22], [-1.68, -5.04, 23.18], [-1.68, -1.68, 6.56], [-3.37, -3.36, 6.54], [-10.09, -10.09, 8.93], [-1.68, -1.68, 8.93], [-1.68, -1.68, 11.3], [-3.37, 0.0, 11.3], [-3.37, -3.37, 13.68], [-1.68, -1.68, 13.68], [-1.68, -1.68, 16.06], [-6.73, -3.37, 16.06], [-3.37, -3.37, 18.44], [-1.68, -1.68, 18.44], [-1.69, -1.68, 20.82], [-3.37, -3.37, 20.83], [-3.37, -3.37, 23.25], [-1.68, -1.69, 23.17], [-5.05, -8.41, 6.56], [-6.73, -10.09, 6.54], [-3.36, -6.72, 8.93], [-5.04, -8.41, 8.93], [-5.05, -8.41, 11.3], [-6.73, -6.73, 11.3], [-6.73, -10.1, 13.68], [-5.05, -8.41, 13.68], [-5.05, -8.41, 16.06], [0.0, 0.0, 16.06], [-6.73, -10.1, 18.44], [-5.05, -8.41, 18.44], [-5.05, -8.42, 20.82], [-6.73, -10.09, 20.82], [-6.73, -10.08, 23.23], [-5.05, -8.42, 23.19], [-8.41, -8.41, 6.56], [-3.37, -10.09, 6.54], [-6.72, -6.72, 8.93], [-8.41, -8.41, 8.93], [-8.41, -8.41, 11.3], [-3.37, -6.73, 11.3], [0.0, 0.0, 13.68], [-8.41, -8.41, 13.68], [-8.41, -8.41, 16.06], [-3.37, 0.0, 16.06], [0.0, 0.0, 18.44], [-8.41, -8.41, 18.44], [-8.41, -8.41, 20.82], [-6.73, -0.0, 20.82], [-6.74, -0.01, 23.18], [-8.42, -8.4, 23.2], [-8.7, -7.51, 36.7], [-7.6, -5.49, 34.94], [-3.14, -5.48, 33.2], [-8.78, -7.51, 29.92], [-7.68, -5.49, 28.18], [-3.22, -5.48, 26.42], [-5.34, -9.53, 36.7], [-4.24, -7.51, 34.94], [-6.5, -7.5, 33.2], [-5.42, -9.52, 29.92], [-4.32, -7.5, 28.18], [-6.58, -7.51, 26.43], [-1.97, -3.47, 36.7], [-0.87, -1.46, 34.94], [-3.14, -1.45, 33.2], [-2.05, -3.47, 29.92], [-0.96, -1.44, 28.18], [-3.22, -1.45, 26.42], [-5.34, -1.45, 36.7], [-7.6, -9.53, 34.94], [-9.87, -9.52, 33.2], [-5.42, -1.45, 29.92], [-7.68, -9.53, 28.17], [-3.22, -9.52, 26.43], [-5.34, -5.49, 36.7], [-4.24, -3.48, 34.94], [-6.5, -3.47, 33.2], [-5.42, -5.48, 29.92], [-4.32, -3.47, 28.17], [-6.59, -3.47, 26.43]], "largest_force_eV_per_A": 0.019}, "notes_on_the_results": {"warnings": ["HfTe₂ has few states at its Fermi level, which its faces, strain or doping can therefore move, and it's calculated without spin–orbit coupling."]}, "run_times": ["structure search with the learned potential PET-MAD and D3 (126 atoms): 95 s on 16 vCPUs (Intel Xeon).", "r²SCAN+rVV10 potentials and edges of a bulk crystal in our DFT code (2 atoms): 5 s on 16 vCPUs (AMD EPYC).", "HSE06 band edges of a bulk crystal in our DFT code (2 atoms): 4 s on 16 vCPUs (AMD EPYC).", "r²SCAN+rVV10 relaxation of a slab in our DFT code, 3 runs (30 to 126 atoms): 38 to 404 s each on 16 vCPUs (Intel Xeon).", "r²SCAN+rVV10 single point of a slab in our DFT code (126 atoms): 276 s on 60 vCPUs (Intel Xeon).", "r²SCAN+rVV10 single point of a slab in our DFT code, 2 runs (30 to 96 atoms): 117 to 228 s each on 16 vCPUs (Intel Xeon)."]}